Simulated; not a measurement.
{"series": "Ions by the loss of X from BF2X, in the gas", "what_changes": "the ligand X", "about": "These values are gathered from the members' own records, and the series may have further members that aren't given here. A pair of members is compared in the methods that have both. The methods disagree on it if two put it in opposite orders, each by more than any stated margin, and it's otherwise too close to tell if one is within that margin. Signs are counted likewise. A percentage is null where the mean size is within the margin. Agreement between methods doesn't show that they're right.", "quantities": [{"quantity": "the threshold at 0 K of dissociative attachment, with the electron on what is lost, in eV", "methods_and_checks": ["A threshold is the least energy that an electron has to bring for the parts at rest, with no barrier or resonance calculated, and a negative one means that the step gives out energy. Single points in PySCF, in a triple-zeta basis with diffuse functions (quadruple zeta for CCSD(T)), on ωB97X-D3(BJ) structures, with a shared spin–orbit shift and, unless the value is vertical, zero-point energy. A member may never have been made. Each ion has the lowest form that any start reached. Other isomers weren't searched for, and may lie lower. Thresholds of attachment aren't checked against measurements."], "members": [{"member": "e⁻ + BHF2 → BF2 + H⁻ (X = H)", "ωB97M-V": 3.9, "PBE0-D3(BJ)": 3.85, "r²SCAN-D4": 3.71, "B2GP-PLYP-D3(BJ)": 4.04, "CCSD(T)": 3.92}, {"member": "e⁻ + BMeF2 → BF2 + CH3⁻ (X = Me)", "ωB97M-V": 4.71, "PBE0-D3(BJ)": 4.64, "r²SCAN-D4": 4.48, "B2GP-PLYP-D3(BJ)": 4.64, "CCSD(T)": 4.61}, {"member": "e⁻ + BF3 → BF2 + F⁻ (X = F)", "ωB97M-V": 4.0, "PBE0-D3(BJ)": 3.89, "r²SCAN-D4": 3.84, "B2GP-PLYP-D3(BJ)": 3.89, "CCSD(T)": 3.98}, {"member": "e⁻ + BF2Cl → BF2 + Cl⁻ (X = Cl)", "ωB97M-V": 1.73, "PBE0-D3(BJ)": 1.64, "r²SCAN-D4": 1.55, "B2GP-PLYP-D3(BJ)": 1.63, "CCSD(T)": 1.69}, {"member": "e⁻ + BF2Br → BF2 + Br⁻ (X = Br)", "ωB97M-V": 1.18, "PBE0-D3(BJ)": 1.09, "r²SCAN-D4": 1.0, "B2GP-PLYP-D3(BJ)": 1.08, "CCSD(T)": 1.11}, {"member": "e⁻ + BF2I → BF2 + I⁻ (X = I)", "ωB97M-V": 0.6, "PBE0-D3(BJ)": 0.54, "r²SCAN-D4": 0.43, "B2GP-PLYP-D3(BJ)": 0.54, "CCSD(T)": 0.54}, {"member": "e⁻ + BF2(NH2) → BF2 + NH2⁻ (X = NH2, amido)", "ωB97M-V": 5.23, "PBE0-D3(BJ)": 5.15, "r²SCAN-D4": 5.0, "B2GP-PLYP-D3(BJ)": 5.12, "CCSD(T)": 5.08}, {"member": "e⁻ + BF2(OH) → BF2 + OH⁻ (X = OH, hydroxo)", "ωB97M-V": 4.77, "PBE0-D3(BJ)": 4.69, "r²SCAN-D4": 4.57, "B2GP-PLYP-D3(BJ)": 4.64, "CCSD(T)": 4.67}], "agreement": {"margin": 0.05, "all methods": {"on_each_member's_sign": {"agree": 8, "disagree": 0}, "on_each_pair's_order": {"agree": 26, "disagree": 1, "too_close_to_tell": 1}}, "PBE0-D3(BJ) against ωB97M-V": {"on_each_member's_sign": {"agree": 8, "disagree": 0}, "on_each_pair's_order": {"agree": 26, "disagree": 0, "too_close_to_tell": 2}, "mean_difference": -0.0787, "mean_absolute_difference_as_percent_of_the_mean_size": 2.4, "mean_absolute_difference_in_changes_between_members_as_percent_of_their_mean_size": 1.1}, "r²SCAN-D4 against ωB97M-V": {"on_each_member's_sign": {"agree": 8, "disagree": 0}, "on_each_pair's_order": {"agree": 28, "disagree": 0}, "mean_difference": -0.192, "mean_absolute_difference_as_percent_of_the_mean_size": 5.9, "mean_absolute_difference_in_changes_between_members_as_percent_of_their_mean_size": 1.4}, "B2GP-PLYP-D3(BJ) against ωB97M-V": {"on_each_member's_sign": {"agree": 8, "disagree": 0}, "on_each_pair's_order": {"agree": 26, "disagree": 1, "too_close_to_tell": 1}, "mean_difference": -0.0675, "mean_absolute_difference_as_percent_of_the_mean_size": 3.1, "mean_absolute_difference_in_changes_between_members_as_percent_of_their_mean_size": 3.8}, "CCSD(T) against ωB97M-V": {"on_each_member's_sign": {"agree": 8, "disagree": 0}, "on_each_pair's_order": {"agree": 28, "disagree": 0}, "mean_difference": -0.065, "mean_absolute_difference_as_percent_of_the_mean_size": 2.1, "mean_absolute_difference_in_changes_between_members_as_percent_of_their_mean_size": 3.0}}}]}